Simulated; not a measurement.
{"formula": "Fr4RbHg3F12", "space_group": "Im-3m", "property": "Bader charges", "method": {"name": "r²SCAN, with Bader's analysis of the density", "program": "our DFT code", "known_error": "In our tests on over 100 crystals, our DFT code's and VASP's mean charges of an element differed by 0.01 e in the median, and by about 0.3 e at most, in perchlorates, where our DFT code's match a calculation with all the electrons."}, "notes": ["A Bader charge is not an oxidation state: in a salt it's usually smaller, and in an alloy it also counts how the atoms share the space.", "Our own script averages the atoms' charges, and gives any maximum of the density on a bond between two like atoms of a non-metal or metalloid to those atoms.", "Electrons between the atoms, as in an electride, count as an atom's unless the density has a maximum there.", "The values leave out spin–orbit coupling.", "The remaining notes are on the crystal's structure and ground state.", "Nearly all the compounds of Fr from which the hull is built are copies of like elements' compounds, so a missing competing phase is likelier than usual.", "Without a U, r²SCAN can turn an insulating oxide or halide with moments into a metal.", "r²SCAN can give a metal moments that are too large, or that the real one lacks, and can choose the wrong order."], "caution": "The crystal's structure or ground state is in some doubt; see the notes after the results.", "structure": {"cell": {"a": 9.431}, "sites": [["Fr", "8c", 0.25, 0.25, 0.25], ["Rb", "2a", 0, 0, 0], ["Hg", "6b", 0, 0.5, 0.5], ["F", "12d", 0.25, 0, 0.5], ["F", "12e", 0.2774, 0, 0]], "relaxed_in": "r²SCAN", "starting_structure": "a guess, made by putting other elements into another crystal's structure, with its cell estimated from like compounds, by learned potentials and a fit to DFT's volumes"}, "values": {"mean_charges_e": {"Fr": 0.94, "Rb": 0.9, "Hg": 1.38, "F": -0.74}, "mean_basin_volumes_Å3": {"Fr": 38.8, "Rb": 22.6, "Hg": 17.2, "F": 15.8}}, "ground_state": {"method": "r²SCAN", "program": "our DFT code", "energy_above_hull_meV_per_atom": 0, "magnetic_order": "ferromagnetic", "kind_of_order_is_decided_in_this_method": false}, "notes_on_the_results": {"notes": ["The remaining notes are on the crystal's structure and ground state.", "The ground state's Fermi level lies about 0.2 eV below a gap of about 2.7 eV, with 1 hole between them for every 20 atoms. A functional without exact exchange, or a high symmetry, can spread out a carrier that the real crystal traps."]}, "run_times": {"this_property": ["Our DFT code, r²SCAN single point with Bader charges (20 atoms, 6×6×6 k-mesh, spin-polarised): 47 s on 16 vCPUs (Intel Xeon)."]}}